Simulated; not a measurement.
{"material": "R-3m Bi₂Te₃(0001) on Pm-3m LaAlO₃(110)", "family": "junctions of semiconductors and insulators", "design": {"substrate": "LaAlO3 Pm-3m", "film": "Bi2Te3", "fit": 1}, "method": "One abrupt interface between two stoichiometric slabs in vacuum, at 0 K, with the film strained to the substrate. Indices are on the axes of each space group's standard setting. Each crystal was relaxed beforehand in r²SCAN+rVV10 in VASP. The learned potential PET-MAD ranked its faces and endings, and with D3 chose the arrangement, and but for magnetic metals and some other magnets set the film's thinning and inner displacements and each slab's far face, which DFT holds as they are. r²SCAN+rVV10 in our DFT code (PAW, 480 eV, dipole correction) relaxed up to 6 Å on each side of the interface, and the same atoms of each slab alone, for up to three pairs of endings. The values are those of the pair with the highest work of separation less the cost of its two cuts, which is the potential's less what the bare slabs gain in DFT. Band edges are those of the unstrained bulk crystals in HSE06, plus any spin–orbit shift, lined up by the atoms' potentials in each slab's middle, and followed to the interface along any field there. The spin–orbit shifts of Bi₂Te₃ are HSE06's own, on that build. They're how far the whole zone's edges move, against the mean potential, when the coupling is turned on. The spin–orbit shifts of LaAlO₃ are from r²SCAN in VASP.", "check_against_measurements": {"summary": "The valence offsets were compared with published measurements on 103 pairs, whatever face was measured, and the conduction offsets on 40, many of them derived from measured gaps. They were 0.91 and 0.93 eV off (root mean square). Half of the valence offsets were within 0.38 eV, but 19 missed by over 1 eV, and the worst by 3.9 eV. Sorted afterwards, those with a face that is said to be made neutral by a partly filled plane, or with a warning of a field, did no better than predicting no change, and those with a gap of over 6 eV were about 1.2 eV off. The work and the dipole are unchecked. About a fifth of the library was added after this comparison: most of its magnets, ordered alloys and semimetals, every crystal of over 24 atoms, and those with Pr, Nd or a noble gas.", "properties": {"valence offset": {"bar": "missed, with a mean error in a change of 0.92 eV, against a bar of 0.35 and 1.76 for predicting no change", "least_change_taken_as_resolved": "0.95 eV"}, "conduction offset": {"bar": "missed, with a mean error in a change of 0.70 eV, against a bar of 0.35 and 1.42 for predicting no change", "least_change_taken_as_resolved": "0.95 eV"}}}, "known_limit": "Our DFT code often warns that a k-mesh, which is shifted off Γ, lacks the crystal's symmetry. For 107 bulk crystals with that warning, the HSE06 gaps were within 0.1 eV of VASP's. Its effect on the slabs is untested.", "warnings": ["Nothing tests how far the two crystals would react in time, or whether this interface could be grown. Other faces, endings or oxygen contents can give very different values."], "caution": "Some of these results are doubtful; see the notes after them.", "substrate": {"formula": "LaAlO3", "space_group": "Pm-3m", "lattice_lengths_A": [3.775, 3.775, 3.775], "face": "(110)", "cells_in_the_ending": 1, "outer_planes_before_relaxing": "O, LaAlO at 1.3 Å, O₂ at 2.7 Å (the cut goes through a plane of O₂, and leaves it partly filled, with O)", "on_the_relaxed_bare_face": "each element's outermost atom lies at a depth of 0.0 Å for O, 0.9 Å for La and 1.1 Å for Al", "hse06_gap_eV": 4.87, "r2scan_rvv10_gap_without_spin_orbit_coupling_eV": 4.0, "spin_orbit_coupling_included": true, "bare_ionisation_energy_eV": 7.39, "bare_electron_affinity_eV": 2.52}, "film": {"formula": "Bi2Te3", "space_group": "R-3m", "lattice_lengths_A": [4.393, 4.393, 31.582], "face": "(0001)", "cells_in_the_ending": 1, "outer_planes_before_relaxing": "Te, Bi at 1.7 Å", "on_the_relaxed_bare_face": "each element's outermost atom lies at a depth of 0.0 Å for Te and 1.7 Å for Bi", "note": "The lattice lengths are the unstrained crystal's, and the bare levels the strained film's.", "hse06_gap_eV": 0.08, "r2scan_rvv10_gap_without_spin_orbit_coupling_eV": 0.72, "spin_orbit_coupling_included": true, "bare_ionisation_energy_eV": 5.23, "bare_electron_affinity_eV": 5.15}, "fit": "5 cells of Bi₂Te₃(0001) on 4 of LaAlO₃(110), with [10-10] along [001], in 80.6 Å² and 215 atoms; the film is strained by −0.8% and −2.8% in the plane and +2.1% along its normal", "values": {"valence_offset_eV": 2.16, "conduction_offset_eV": -2.62, "work_of_separation_J_per_m2": 0.37, "shortest_distance_across_A": 3.21, "interface_dipole_eV": -0.0, "alignment": "straddling (type I), with the lower conduction edge in Bi₂Te₃ and the higher valence edge in Bi₂Te₃"}, "standard_errors": {}, "definitions": {"valence_offset_eV": "The film's valence edge less the substrate's.", "conduction_offset_eV": "The film's conduction edge less the substrate's.", "work_of_separation_J_per_m2": "The energy to part the interface into two relaxed slabs, with the film still strained.", "shortest_distance_across_A": "The shortest distance between an atom of the substrate and one of the film.", "interface_dipole_eV": "How far joining raises the film's levels against the substrate's, from where a common vacuum level puts them."}, "search": ["the learned potential PET-MAD, with D3's dispersion, relaxed 32 placings, and has a work of separation of 0.44 J/m² for this one", "LaAlO₃ ends, before relaxing and in one cell of its face, in O, LaAlO at 1.3 Å, O₂ at 2.7 Å (the cut goes through a plane of O₂, and leaves it partly filled, with O)", "Bi₂Te₃ ends, before relaxing and in one cell of its face, in Te, Bi at 1.7 Å"], "other_endings": [], "bonding": "shortest distance across 3.21 Å (Te–O, the film's atom first); contacts within 1.17 times their covalent radii and 0.7 Å of both atoms' shortest: Te–La 5.0 per nm² at 3.57–3.87 Å", "structure": {"cell_A": [[-7.55, 0.0, 0.0], [-3.775, -10.677, 0.0], [0.0, 0.0, 64.0]], "symbols": "O La Al O O O La Al O O O La Al O O O La Al O O O La Al O O O La Al O O O La Al O O O La Al O O O La Al O O O La Al O O O La Al O O O La Al O O O La Al O O O La Al O O O La Al O O O La Al O O O La Al O O O La Al O O O La Al O O O La Al O O O La Al O O O La Al O O O La Al O O O La Al O O O La Al O O O La Al O O O La Al O O O La Al O O Te Bi Te Bi Te Te Bi Te Bi Te Te Bi Te Bi Te Te Bi Te Bi Te Te Bi Te Bi Te Te Bi Te Bi Te Te Bi Te Bi Te Te Bi Te Bi Te Te Bi Te Bi Te Te Bi Te Bi Te Te Bi Te Bi Te Te Bi Te Bi Te Te Bi Te Bi Te Te Bi Te Bi Te Te Bi Te Bi Te", "substrate_atoms": 140, "positions_from_the_learned_potential_A": [[-5.66, -1.01, 7.15], [-7.55, -0.06, 8.12], [-5.66, -2.51, 8.23], [-7.55, -2.81, 8.06], [-5.66, -4.06, 9.36], [-5.66, -1.44, 9.68], [-7.55, -2.69, 10.86], [-9.44, -10.67, 10.84], [-3.77, -10.66, 10.84], [-5.66, -1.27, 12.25], [-5.66, -3.96, 12.13], [-7.55, -5.34, 13.52], [-5.66, -2.67, 13.52], [-7.55, -2.67, 13.52], [-5.66, -4.0, 14.85], [-5.66, -1.33, 14.85], [-7.55, -2.67, 16.18], [-5.66, -5.34, 16.18], [-7.55, -5.34, 16.18], [-5.66, -1.33, 17.52], [-5.66, -4.0, 17.52], [-7.55, -5.34, 18.85], [-5.66, -2.67, 18.85], [-7.55, -2.67, 18.85], [-5.67, -3.95, 20.24], [-5.66, -1.27, 20.11], [-7.55, -2.69, 21.51], [-5.66, -5.34, 21.53], [-7.55, -5.32, 21.54], [-5.61, -1.46, 22.66], [-5.65, -4.09, 23.03], [-7.55, -5.39, 24.3], [-5.65, -2.53, 24.11], [-7.55, -2.76, 24.19], [-5.67, -1.07, 25.2], [-1.89, -1.01, 7.15], [-3.77, -0.06, 8.12], [-1.89, -2.51, 8.23], [-3.77, -2.81, 8.06], [-1.89, -4.06, 9.36], [-1.89, -1.44, 9.68], [-3.78, -2.69, 10.86], [-5.66, -10.67, 10.84], [-7.55, -10.66, 10.84], [-1.89, -1.27, 12.25], [-1.89, -3.96, 12.13], [-3.77, -5.34, 13.52], [-1.89, -2.67, 13.52], [-3.77, -2.67, 13.52], [-1.89, -4.0, 14.85], [-1.89, -1.33, 14.85], [-3.77, -2.67, 16.18], [-1.89, -5.34, 16.18], [-3.77, -5.34, 16.18], [-1.89, -1.33, 17.52], [-1.89, -4.0, 17.52], [-3.77, -5.34, 18.85], [-1.89, -2.67, 18.85], [-3.77, -2.67, 18.85], [-1.88, -3.95, 20.24], [-1.89, -1.27, 20.11], [-3.78, -2.7, 21.49], [-9.43, -5.34, 21.53], [-3.77, -5.32, 21.52], [-1.94, -1.46, 22.67], [-1.9, -4.09, 23.03], [-3.77, -5.41, 24.27], [-1.9, -2.53, 24.11], [-3.77, -2.82, 24.3], [-1.88, -1.07, 25.21], [-5.66, -6.35, 7.15], [-7.55, -5.4, 8.12], [-5.66, -7.85, 8.23], [-7.55, -8.15, 8.06], [-5.66, -9.4, 9.36], [-5.66, -6.78, 9.68], [-7.55, -8.03, 10.86], [-5.66, -5.33, 10.84], [-7.55, -5.32, 10.84], [-5.66, -6.61, 12.25], [-5.66, -9.3, 12.13], [-3.77, 0.0, 13.52], [-5.66, -8.01, 13.52], [-7.55, -8.01, 13.52], [-5.66, -9.34, 14.85], [-5.66, -6.67, 14.85], [-7.55, -8.01, 16.18], [-1.89, 0.0, 16.18], [-3.77, 0.0, 16.18], [-5.66, -6.67, 17.52], [-5.66, -9.34, 17.52], [-3.77, 0.0, 18.85], [-5.66, -8.01, 18.85], [-7.55, -8.01, 18.85], [-5.65, -9.29, 20.24], [-5.67, -6.6, 20.11], [-7.55, -8.03, 21.5], [-1.89, -0.0, 21.53], [-7.55, -10.63, 21.52], [-5.66, -6.8, 22.66], [-5.65, -9.43, 23.03], [-3.77, -0.07, 24.26], [-5.66, -7.87, 24.11], [-7.55, -8.15, 24.23], [-5.69, -6.41, 25.21], [-9.44, -6.35, 7.15], [-3.77, -5.4, 8.12], [-9.44, -7.85, 8.23], [-3.77, -8.15, 8.06], [-9.44, -9.4, 9.36], [-9.44, -6.78, 9.68], [-3.78, -8.03, 10.86], [-1.89, -5.33, 10.84], [-3.77, -5.32, 10.84], [-9.44, -6.61, 12.25], [-9.44, -9.3, 12.13], [0.0, 0.0, 13.52], [-9.44, -8.01, 13.52], [-3.77, -8.01, 13.52], [-9.44, -9.34, 14.85], [-9.44, -6.67, 14.85], [-3.77, -8.01, 16.18], [-5.66, 0.0, 16.18], [0.0, 0.0, 16.18], [-9.44, -6.67, 17.52], [-9.44, -9.34, 17.52], [0.0, 0.0, 18.85], [-9.44, -8.01, 18.85], [-3.77, -8.01, 18.85], [-9.45, -9.29, 20.24], [-9.43, -6.61, 20.11], [-3.78, -8.03, 21.5], [-5.66, -0.0, 21.53], [-7.55, -0.01, 21.54], [-9.44, -6.8, 22.67], [-9.45, -9.43, 23.03], [-7.55, -0.06, 24.29], [-9.44, -7.87, 24.11], [-3.77, -8.11, 24.26], [-9.41, -6.41, 25.21], [-8.73, -5.69, 56.85], [-10.01, -7.82, 55.1], [-3.74, -5.69, 53.0], [-8.8, -5.69, 50.93], [-10.07, -7.82, 49.17], [-3.74, -5.69, 46.1], [-5.01, -7.83, 44.34], [-10.05, -7.83, 42.26], [-3.77, -5.69, 40.18], [-5.04, -7.82, 38.43], [-10.03, -7.83, 35.35], [-3.75, -5.69, 33.6], [-8.82, -5.69, 31.53], [-10.03, -7.81, 29.43], [-3.81, -5.62, 27.78], [-4.96, -7.82, 56.85], [-6.23, -9.96, 55.1], [-7.52, -7.82, 53.0], [-5.03, -7.82, 50.93], [-6.3, -9.96, 49.17], [-7.51, -7.83, 46.1], [-8.78, -9.96, 44.34], [-6.27, -9.96, 42.26], [-7.54, -7.82, 40.18], [-8.81, -9.96, 38.43], [-6.26, -9.96, 35.35], [-7.52, -7.83, 33.6], [-5.03, -7.81, 31.52], [-6.32, -9.96, 29.46], [-7.58, -7.89, 27.66], [-1.18, -1.42, 56.85], [-2.46, -3.55, 55.1], [-3.74, -1.42, 53.0], [-1.25, -1.42, 50.93], [-2.52, -3.55, 49.17], [-3.74, -1.42, 46.1], [-5.01, -3.55, 44.34], [-2.5, -3.56, 42.26], [-3.77, -1.42, 40.18], [-5.04, -3.55, 38.43], [-2.48, -3.56, 35.35], [-3.75, -1.42, 33.6], [-1.25, -1.4, 31.58], [-2.49, -3.53, 29.48], [-3.8, -1.43, 27.73], [-8.73, -9.96, 56.85], [-6.23, -1.42, 55.1], [-3.74, -9.96, 53.0], [-8.8, -9.96, 50.93], [-6.3, -1.42, 49.17], [-3.74, -9.96, 46.1], [-1.23, -1.42, 44.34], [-6.27, -1.42, 42.26], [-3.77, -9.96, 40.18], [-1.26, -1.42, 38.43], [-6.26, -1.42, 35.35], [-3.75, -9.96, 33.6], [-8.84, -9.99, 31.47], [-6.29, -1.44, 29.37], [-3.82, -9.9, 27.71], [-4.96, -3.55, 56.85], [-6.23, -5.69, 55.1], [-7.52, -3.55, 53.0], [-5.03, -3.55, 50.93], [-6.3, -5.69, 49.17], [-7.51, -3.56, 46.1], [-8.78, -5.69, 44.34], [-6.27, -5.69, 42.26], [-7.54, -3.55, 40.18], [-8.81, -5.69, 38.43], [-6.26, -5.69, 35.35], [-7.52, -3.55, 33.6], [-5.03, -3.56, 31.48], [-6.34, -5.7, 29.39], [-7.6, -3.6, 27.6]], "relaxed_positions_A": [[-5.66, -1.01, 7.15], [-7.55, -0.06, 8.12], [-5.66, -2.51, 8.23], [-7.55, -2.81, 8.06], [-5.66, -4.06, 9.36], [-5.66, -1.44, 9.68], [-7.55, -2.69, 10.86], [-9.44, -10.67, 10.84], [-3.77, -10.66, 10.84], [-5.66, -1.27, 12.25], [-5.66, -3.96, 12.13], [-7.55, -5.34, 13.52], [-5.66, -2.67, 13.52], [-7.55, -2.67, 13.52], [-5.66, -4.0, 14.85], [-5.66, -1.33, 14.85], [-7.55, -2.67, 16.18], [-5.66, -5.34, 16.18], [-7.55, -5.34, 16.18], [-5.66, -1.33, 17.52], [-5.66, -4.0, 17.52], [-7.55, -5.34, 18.85], [-5.66, -2.67, 18.85], [-7.55, -2.67, 18.85], [-5.67, -3.94, 20.26], [-5.66, -1.26, 20.12], [-7.55, -2.69, 21.52], [-5.66, -5.34, 21.54], [-7.55, -5.31, 21.55], [-5.62, -1.46, 22.69], [-5.65, -4.08, 23.04], [-7.55, -5.38, 24.29], [-5.66, -2.52, 24.13], [-7.55, -2.77, 24.24], [-5.66, -1.05, 25.22], [-1.89, -1.01, 7.15], [-3.77, -0.06, 8.12], [-1.89, -2.51, 8.23], [-3.77, -2.81, 8.06], [-1.89, -4.06, 9.36], [-1.89, -1.44, 9.68], [-3.78, -2.69, 10.86], [-5.66, -10.67, 10.84], [-7.55, -10.66, 10.84], [-1.89, -1.27, 12.25], [-1.89, -3.96, 12.13], [-3.77, -5.34, 13.52], [-1.89, -2.67, 13.52], [-3.77, -2.67, 13.52], [-1.89, -4.0, 14.85], [-1.89, -1.33, 14.85], [-3.77, -2.67, 16.18], [-1.89, -5.34, 16.18], [-3.77, -5.34, 16.18], [-1.89, -1.33, 17.52], [-1.89, -4.0, 17.52], [-3.77, -5.34, 18.85], [-1.89, -2.67, 18.85], [-3.77, -2.67, 18.85], [-1.88, -3.95, 20.26], [-1.89, -1.27, 20.12], [-3.77, -2.7, 21.5], [-9.44, -5.34, 21.54], [-3.78, -5.32, 21.54], [-1.93, -1.45, 22.69], [-1.9, -4.08, 23.04], [-3.78, -5.39, 24.28], [-1.9, -2.52, 24.14], [-3.78, -2.82, 24.32], [-1.89, -1.05, 25.23], [-5.66, -6.35, 7.15], [-7.55, -5.4, 8.12], [-5.66, -7.85, 8.23], [-7.55, -8.15, 8.06], [-5.66, -9.4, 9.36], [-5.66, -6.78, 9.68], [-7.55, -8.03, 10.86], [-5.66, -5.33, 10.84], [-7.55, -5.32, 10.84], [-5.66, -6.61, 12.25], [-5.66, -9.3, 12.13], [-3.77, 0.0, 13.52], [-5.66, -8.01, 13.52], [-7.55, -8.01, 13.52], [-5.66, -9.34, 14.85], [-5.66, -6.67, 14.85], [-7.55, -8.01, 16.18], [-1.89, 0.0, 16.18], [-3.77, 0.0, 16.18], [-5.66, -6.67, 17.52], [-5.66, -9.34, 17.52], [-3.77, 0.0, 18.85], [-5.66, -8.01, 18.85], [-7.55, -8.01, 18.85], [-5.65, -9.28, 20.26], [-5.67, -6.6, 20.12], [-7.55, -8.03, 21.51], [-1.89, 0.0, 21.54], [-7.55, -10.63, 21.54], [-5.66, -6.79, 22.69], [-5.65, -9.42, 23.04], [-3.78, -0.05, 24.25], [-5.66, -7.86, 24.13], [-7.55, -8.15, 24.27], [-5.68, -6.4, 25.23], [-9.44, -6.35, 7.15], [-3.77, -5.4, 8.12], [-9.44, -7.85, 8.23], [-3.77, -8.15, 8.06], [-9.44, -9.4, 9.36], [-9.44, -6.78, 9.68], [-3.78, -8.03, 10.86], [-1.89, -5.33, 10.84], [-3.77, -5.32, 10.84], [-9.44, -6.61, 12.25], [-9.44, -9.3, 12.13], [0.0, 0.0, 13.52], [-9.44, -8.01, 13.52], [-3.77, -8.01, 13.52], [-9.44, -9.34, 14.85], [-9.44, -6.67, 14.85], [-3.77, -8.01, 16.18], [-5.66, 0.0, 16.18], [0.0, 0.0, 16.18], [-9.44, -6.67, 17.52], [-9.44, -9.34, 17.52], [0.0, 0.0, 18.85], [-9.44, -8.01, 18.85], [-3.77, -8.01, 18.85], [-9.45, -9.28, 20.26], [-9.43, -6.6, 20.12], [-3.77, -8.03, 21.52], [-5.66, -0.0, 21.54], [-7.55, 0.0, 21.55], [-9.44, -6.79, 22.69], [-9.45, -9.42, 23.04], [-7.55, -0.05, 24.3], [-9.44, -7.86, 24.13], [-3.78, -8.12, 24.29], [-9.42, -6.39, 25.23], [-8.74, -5.69, 56.92], [-10.01, -7.82, 55.17], [-3.74, -5.69, 53.08], [-8.8, -5.69, 51.0], [-10.08, -7.82, 49.25], [-3.74, -5.69, 46.17], [-5.01, -7.82, 44.41], [-10.05, -7.83, 42.34], [-3.77, -5.69, 40.26], [-5.04, -7.82, 38.5], [-10.04, -7.83, 35.43], [-3.75, -5.69, 33.67], [-8.81, -5.7, 31.61], [-10.04, -7.82, 29.53], [-3.8, -5.65, 27.84], [-4.96, -7.82, 56.92], [-6.24, -9.96, 55.17], [-7.52, -7.82, 53.08], [-5.03, -7.82, 51.0], [-6.3, -9.96, 49.25], [-7.52, -7.83, 46.17], [-8.79, -9.96, 44.41], [-6.28, -9.96, 42.34], [-7.55, -7.82, 40.26], [-8.82, -9.96, 38.5], [-6.26, -9.96, 35.43], [-7.53, -7.82, 33.67], [-5.03, -7.82, 31.61], [-6.33, -9.96, 29.54], [-7.58, -7.87, 27.76], [-1.19, -1.42, 56.92], [-2.46, -3.55, 55.17], [-3.74, -1.42, 53.08], [-1.25, -1.42, 51.0], [-2.53, -3.55, 49.25], [-3.74, -1.42, 46.17], [-5.01, -3.55, 44.41], [-2.5, -3.55, 42.34], [-3.77, -1.42, 40.26], [-5.04, -3.55, 38.5], [-2.49, -3.56, 35.43], [-3.75, -1.42, 33.67], [-1.25, -1.41, 31.64], [-2.52, -3.54, 29.56], [-3.79, -1.43, 27.8], [-8.74, -9.96, 56.92], [-6.24, -1.42, 55.17], [-3.74, -9.96, 53.08], [-8.8, -9.96, 51.0], [-6.3, -1.42, 49.25], [-3.74, -9.96, 46.17], [-1.24, -1.42, 44.41], [-6.28, -1.42, 42.34], [-3.77, -9.96, 40.26], [-1.27, -1.42, 38.5], [-6.26, -1.42, 35.43], [-3.75, -9.96, 33.67], [-8.83, -9.98, 31.56], [-6.28, -1.43, 29.47], [-3.81, -9.92, 27.79], [-4.96, -3.55, 56.92], [-6.24, -5.69, 55.17], [-7.52, -3.55, 53.08], [-5.03, -3.55, 51.0], [-6.3, -5.69, 49.25], [-7.52, -3.56, 46.17], [-8.79, -5.69, 44.41], [-6.28, -5.69, 42.34], [-7.55, -3.55, 40.26], [-8.82, -5.69, 38.5], [-6.26, -5.69, 35.43], [-7.53, -3.55, 33.67], [-5.04, -3.56, 31.57], [-6.31, -5.69, 29.49], [-7.58, -3.59, 27.72]], "largest_force_eV_per_A": 0.071}, "notes_on_the_results": {"warnings": ["LaAlO₃'s bare levels, and so the dipole, are those of its partly filled plane, and may be far from a real surface's. So may the line-up, where the crystals hardly bond.", "Spin–orbit coupling may close or invert Bi₂Te₃'s gap, so its edges may be out by a few tenths of an eV.", "The comparison with measurements had no search of the whole zone, and took every spin–orbit shift from r²SCAN, so it doesn't test how the edges of Bi₂Te₃ are found here."]}, "run_times": ["structure search with the learned potential PET-MAD and D3 (215 atoms): 584 s on 16 vCPUs (AMD EPYC).", "r²SCAN+rVV10 potentials and edges of a bulk crystal in our DFT code, 2 runs (5 atoms): 4 to 7 s each on 16 vCPUs (AMD EPYC).", "HSE06 band edges of a bulk crystal in our DFT code, 2 runs (5 atoms): 5 to 10 s each on 16 vCPUs (AMD EPYC).", "r²SCAN+rVV10 relaxation of a slab in our DFT code, 3 runs (75 to 215 atoms): 111 to 1,581 s each on 16 vCPUs (AMD EPYC, Intel Xeon).", "r²SCAN+rVV10 single point of a slab in our DFT code, 3 runs (75 to 215 atoms): 90 to 1,054 s each on 16 vCPUs (AMD EPYC, Intel Xeon).", "HSE06 band edges of LaAlO₃, at listed points and over the zone, in our DFT code (5 atoms): 9 s on 16 vCPUs (AMD EPYC).", "HSE06 band edges of Bi₂Te₃, at listed points and over the zone, in our DFT code (5 atoms): 14 s on 16 vCPUs (AMD EPYC).", "HSE06 band edges of Bi₂Te₃ over the zone, without and with spin–orbit coupling, each started from r²SCAN, in our DFT code (5 atoms): 174 s on 16 vCPUs (Intel Xeon)."]}